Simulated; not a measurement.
{"formula": "LiBr·2H2O", "space_group": "P2_1/c", "property": "Bader charges", "method": {"name": "r²SCAN+rVV10, with Bader's analysis of the density", "program": "our DFT code", "known_error": "In our tests on over 100 crystals, our DFT code's and VASP's mean charges of an element differed by 0.01 e in the median, and by about 0.3 e at most, in perchlorates, where our DFT code's match a calculation with all the electrons."}, "notes": ["A Bader charge is not an oxidation state: in a salt it's usually smaller, and in an alloy it also counts how the atoms share the space.", "Our own script averages the atoms' charges, and gives any maximum of the density on a bond between two like atoms of a non-metal or metalloid to those atoms.", "The remaining notes are on the crystal's structure and ground state.", "The gap in r²SCAN+rVV10 is typically 20 to 30% too narrow, by our tests."], "structure": {"cell": {"a": 6.265, "b": 9.386, "c": 6.212, "beta": 110.89}, "sites": [["Li", "4e", 0.0018, 0.1604, 0.0399], ["O", "4e", 0.1816, 0.2034, 0.8116], ["O", "4e", 0.1937, 0.5135, 0.6919], ["H", "4e", 0.2112, 0.1072, 0.7663], ["H", "4e", 0.2168, 0.5426, 0.8502], ["H", "4e", 0.3337, 0.2421, 0.8878], ["H", "4e", 0.3482, 0.0043, 0.1949], ["Br", "4e", 0.3017, 0.621, 0.2134]], "relaxed_in": "r²SCAN+rVV10", "starting_structure": "a guess, made by putting other elements into another crystal's structure, and relaxing or resizing it with learned potentials"}, "values": {"mean_charges_e": {"Li": 0.91, "O": -1.27, "H": 0.6, "Br": -0.76}, "mean_basin_volumes_Å3": {"Li": 3.3, "O": 17.3, "H": 2.4, "Br": 38.0}}, "ground_state": {"method": "r²SCAN+rVV10", "program": "our DFT code", "energy_above_hull_meV_per_atom": 0, "magnetic_order": "none"}, "run_times": {"this_property": ["Our DFT code, r²SCAN+rVV10 single point with Bader charges (32 atoms, 120 k-points): 8 s on 16 vCPUs (AMD EPYC)."]}}